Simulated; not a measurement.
{"formula": "Nb3PdCu", "space_group": "I4mm", "property": "orbital make-up of the electronic states", "method": {"name": "r²SCAN, with Löwdin's projections of the states", "program": "our DFT code", "known_error": "In our tests on 61 crystals, our DFT code and VASP agreed within 0.05 eV on a centre and 1 point on a share nine times in ten, but another choice of orbitals often changes a share by 10 to 60% of itself, and typically moves a centre by 0.1 eV, or by 0.3 for an early metal's d and 0.7 for a metal's p."}, "notes": ["Our DFT code projects the states on free atoms' orbitals, made orthogonal by Löwdin's method, and our own script averages over energy, so counts and shares are approximate.", "A shell's centre is the mean energy of the middle 80% of its filled states, over all its element's atoms, and its marks are the means around their 10% and 90% points. Its count includes its share of the bonds, so a formally empty shell has one too.", "Energies are from the Fermi level, and states are counted down to −12 eV, or −17 for Nb 4d. A shell may have gaps between its marks, so its centre is a mean and needn't be a level. Weight in a distant band can pull a mark far out, and the centre too.", "Densities of states are of both spins, and are converged to about 5%, except beside narrow peaks and in dips. Those at the Fermi level are averaged over about 0.1 eV, so beside a steep edge they take in its tail.", "The rest of the states lies in shells that aren't named, such as most elements' outer s, or in no orbital, as between the atoms. Most metals' empty p shells aren't projected on, so their neighbours' counts and shares take in part of that weight."], "structure": {"cell": {"a": 3.297, "c": 14.901}, "sites": [["Nb", "2a", 0, 0, 0], ["Nb", "2a", 0, 0, 0.2129], ["Nb", "2a", 0, 0, 0.6044], ["Pd", "2a", 0, 0, 0.8144], ["Cu", "2a", 0, 0, 0.4047]], "relaxed_in": "r²SCAN", "starting_structure": "a guess, made by putting other elements into a known structure and scaling its cell"}, "values": {"filled_shells": {"Nb 4d": {"electrons_per_atom": 4.2, "centre_eV": -2.02, "lower_mark_eV": -4.2, "upper_mark_eV": -0.5}, "Pd 4d": {"electrons_per_atom": 9.2, "centre_eV": -3.54, "lower_mark_eV": -4.8, "upper_mark_eV": -1.6}, "Cu 3d": {"electrons_per_atom": 9.7, "centre_eV": -3.11, "lower_mark_eV": -4.3, "upper_mark_eV": -2.0}}, "states_at_the_fermi_level_per_eV_per_atom": 0.62, "mean_states_per_eV_per_atom_in_ranges_from_the_fermi_level": {"−1.5 to 0 eV": 0.95, "−0.3 to 0 eV": 0.72, "0 to 0.3 eV": 0.73, "0 to 1.5 eV": 0.63}, "shares_at_the_fermi_level_percent": {"Nb 4d": 73, "Pd 4d": 7, "Cu 3d": 4, "the rest": 16}, "states_at_the_fermi_level_per_eV_per_atom_of_its_element": {"Nb 4d": 0.75, "Pd 4d": 0.23, "Cu 3d": 0.12}}, "ground_state": {"method": "r²SCAN", "program": "our DFT code", "energy_above_hull_meV_per_atom": 17, "magnetic_order": "none"}, "notes_on_the_results": {"notes": ["Within 1.5 eV of the Fermi level the density of states, per eV and atom and averaged over about 0.1 eV, is highest (1.24) at the lower end of that range. Within 1.5 eV of the Fermi level it is lowest (0.27) at +0.65 eV."]}, "run_times": {"this_property": ["Our DFT code, r²SCAN single point with density of states (5 atoms, 11×11×11 k-mesh, 20×20×20 k-mesh for the density of states): 26 s on 16 vCPUs (AMD EPYC)."]}}